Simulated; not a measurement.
{"formula": "BaCuCmTe3", "space_group": "Cmcm", "property": "effective masses", "method": {"name": "r²SCAN+rVV10 without spin–orbit coupling or phonons, as the bare bands' conductivity masses, averaged over each edge's carriers at 300 K", "program": "The DFT code and BoltzTraP2 26.3.1", "known_error": "We have no test on magnets or on f bands, whose masses depend strongly on the functional."}, "notes": ["A carrier's mass is the harmonic mean over directions.", "The distance to the next band is the least at one k-point, among the states within 0.1 eV of the edge.", "The moments are held in their order, which a real crystal may have lost at 300 K. Another order, even of nearly the same energy, can halve or double a heavy mass.", "In reality an actinide's 5f bands are much changed by spin–orbit coupling and by correlation, which are left out, so the figures for any edge that is made of them are only a rough guide.", "Coordinates of k are in the reciprocal axes of the conventional cell.", "The remaining notes are on the crystal's structure and ground state.", "Nearly all the compounds of Cm from which the hull is built are copies of like elements' compounds, so a missing competing phase is likelier than usual.", "Without spin–orbit coupling, a narrow gap in r²SCAN+rVV10 of a compound of Sb, Te, Hg or Tl can be too wide as well as too narrow.", "With spin–orbit coupling a gap in r²SCAN+rVV10 is usually too narrow, so it needn't be nearer the real one than the gap without.", "r²SCAN+rVV10 can choose the wrong magnetic order, or give one to a crystal that really has none."], "structure": {"cell": {"a": 4.446, "b": 14.802, "c": 11.515}, "sites": [["Ba", "4c", 0, 0.2516, 0.25], ["Cu", "4c", 0, 0.5335, 0.25], ["Cm", "4a", 0, 0, 0], ["Te", "4c", 0, 0.9305, 0.25], ["Te", "8f", 0, 0.361, 0.5649]], "relaxed_in": "r²SCAN+rVV10", "starting_structure": "a guess, made by putting other elements into another crystal's structure, with its cell estimated from like compounds, by learned potentials and a fit to DFT's volumes"}, "values": {"electron_mass_mₑ": 0.49, "electron_masses_by_direction_mₑ": {"along a": 0.24, "along b": 0.83, "along c": 1.5}, "electron_density_of_states_mass_mₑ": 0.65, "effective_density_of_conduction_states_at_300_K_per_cm3": 1.3e+19, "conduction_bottom_at": "zone-boundary point k = (0, 1, 0)", "distance_to_the_next_conduction_band_of_its_spin_eV": 0.5, "hole_mass_mₑ": 0.53, "hole_masses_by_direction_mₑ": {"along a": 0.28, "along b": 0.78, "along c": 1.4}, "hole_density_of_states_mass_mₑ": 0.65, "effective_density_of_valence_states_at_300_K_per_cm3": 1.3e+19, "valence_top_at": "Γ", "distance_to_the_next_valence_band_of_its_spin_eV": 0.0}, "ground_state": {"method": "r²SCAN+rVV10", "program": "dft", "energy_above_hull_meV_per_atom": 0, "magnetic_order": "antiferromagnetic"}, "run_times": {"this_property": ["r²SCAN+rVV10 single point with band energies, 6 runs (12 atoms, 120 k-points, spin-polarised): from 46 s (bands at 50 k-points) to 93 s (bands at 320 k-points) on 16 vCPUs (AMD EPYC), summing to 7.5 min.", "BoltzTraP2, band interpolation and Boltzmann transport (12 atoms, 8 bands, 680 irreducible k-points): 32 s on 4 vCPUs (AMD EPYC).", "Together these used 2.0 vCPU-hours."]}}